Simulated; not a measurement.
{"material": "Cmmm Nb₅B₆(010) on Pn-3m Cu₂O(111)", "family": "metals on semiconductors and insulators", "design": {"substrate": "Cu2O", "film": "Nb5B6", "fit": 1}, "method": "One abrupt interface between two stoichiometric slabs in vacuum, at 0 K, with the film strained to the substrate. Indices are on the axes of each space group's standard setting. Each crystal was relaxed beforehand in r²SCAN+rVV10 in VASP. The learned potential PET-MAD ranked its faces and endings, and with D3 chose the arrangement, and but for magnetic metals and some other magnets set the film's thinning and inner displacements and each slab's far face, which DFT holds as they are. r²SCAN+rVV10 in our DFT code (PAW, 480 eV, dipole correction) relaxed up to 6 Å on each side of the interface, and the same atoms of each slab alone, for up to three pairs of endings. The values are those of the pair with the highest work of separation less the cost of its two cuts, which is the potential's less what the bare slabs gain in DFT. Band edges are those of the unstrained bulk crystals in HSE06, plus any spin–orbit shift from r²SCAN in VASP, lined up by the atoms' potentials in each slab's middle, and followed to the interface along any field there.", "check_against_measurements": {"summary": "The barriers were compared with published measurements on 249 pairs, whatever face was measured and with a pair's two barriers related by its measured gap, and were 0.45 eV off for electrons and 0.53 for holes (root mean square), with the largest misses on wide gaps. Their differences between two substrates under one metal beat predicting none, though for electrons only narrowly without the gaps of over 5 eV, but those between two metals on one substrate didn't: they were 0.44 eV off against 0.38, though 70% of those measured at 0.2 eV or more had the right sign. The works were compared with those of 62 pairs, mostly from liquid drops on ceramics or glass and then raised by 28% (the median by which the solid metals' calculated surface energies exceed their liquids' measured surface tensions), and were 0.76 J/m² too high on average, most of all on nitrides, SiC and diamond, and their differences were worse than predicting none (1.04 against 0.54 J/m²). The dipole is unchecked. Where two metals' barriers were calculated to differ by 0.65 eV or more, the measured difference was typically a third of that, so a ranking of metals is the calculation's, and may not hold in real contacts. The 25 electron barriers that were calculated at 0.6 eV or less, with 1.5 eV or more for holes, were 0.5 eV too low on average. About a fifth of the library was added after this comparison: most of its magnets, ordered alloys and semimetals, every crystal of over 24 atoms, and those with Pr, Nd or a noble gas. Eleven electron barriers with those metals, seven of them Cr's, were then 0.77 eV off, or 0.43 without Cr on BN, which was 2.2 eV too low. Three more were stopped unfinished.", "properties": {"electron barrier": {"bar": "missed, with an error in a change of substrate of 0.63 eV, against a bar of 0.40 and 1.31 for predicting no change", "least_change_taken_as_resolved": "0.65 eV"}, "hole barrier": {"bar": "missed, with an error in a change of substrate of 0.80 eV, against a bar of 0.40 and 1.71 for predicting no change", "least_change_taken_as_resolved": "0.8 eV"}}, "failed": {"a barrier's change between two metals on one substrate": "an error of 0.44 eV, against a bar of 0.40 and 0.38 for predicting no change", "work of separation": "an error in a change of 1.04 J/m², against a bar of 0.45 and 0.54 for predicting no change"}}, "known_limit": "Against measurements of liquid metals on crystals with a gap, this method's works of separation did worse than predicting no change. They are those of ideal, clean faces, and can be many times the measured ones, above all on diamond, SiC and nitrides.", "warnings": ["Nothing tests how far the two crystals would react in time, or whether this interface could be grown. Other faces, endings or oxygen contents can give very different values."], "caution": "Some of these results are doubtful; see the notes after them.", "substrate": {"formula": "Cu2O", "space_group": "Pn-3m", "lattice_lengths_A": [4.24, 4.24, 4.24], "face": "(111)", "cells_in_the_ending": 1, "outer_planes_before_relaxing": "O, Cu₄ at 0.6 Å, O at 1.2 Å, O at 2.4 Å", "on_the_relaxed_bare_face": "each element's outermost atom lies at a depth of 0.0 Å for O and 0.7 Å for Cu", "hse06_gap_eV": 1.95, "r2scan_rvv10_gap_without_spin_orbit_coupling_eV": 0.79, "spin_orbit_coupling_included": true, "bare_ionisation_energy_eV": 5.68, "bare_electron_affinity_eV": 3.73}, "film": {"formula": "Nb5B6", "space_group": "Cmmm", "lattice_lengths_A": [3.152, 22.757, 3.299], "face": "(010)", "cells_in_the_ending": 1, "outer_planes_before_relaxing": "Nb, B at 0.7 Å, B at 1.8 Å, Nb at 2.5 Å", "on_the_relaxed_bare_face": "each element's outermost atom lies at a depth of 0.0 Å for Nb and 0.8 Å for B", "note": "The lattice lengths are the unstrained crystal's, and the bare levels the strained film's.", "bare_work_function_eV": 4.17}, "fit": "6 cells of Nb₅B₆(010) on 2 of Cu₂O(111), with [100] along [10-1], in 62.3 Å² and 240 atoms; the film is strained by +4.9% and −4.9% in the plane and +0.1% along its normal", "values": {"electron_barrier_eV": 0.85, "hole_barrier_eV": 1.1, "work_of_separation_J_per_m2": 3.99, "shortest_distance_across_A": 2.04, "interface_dipole_eV": -0.42}, "standard_errors": {}, "definitions": {"electron_barrier_eV": "The substrate's conduction edge less the Fermi level.", "hole_barrier_eV": "The Fermi level less the substrate's valence edge.", "work_of_separation_J_per_m2": "The energy to part the interface into two relaxed slabs, with the film still strained.", "shortest_distance_across_A": "The shortest distance between an atom of the substrate and one of the film.", "interface_dipole_eV": "How far joining raises the film's levels against the substrate's, from where a common vacuum level puts them."}, "search": ["the learned potential PET-MAD, with D3's dispersion, relaxed 32 placings of 2 pairs of endings, and has a work of separation of 4.19 J/m² for this one", "Cu₂O ends, before relaxing and in one cell of its face, in O, Cu₄ at 0.6 Å, O at 1.2 Å, O at 2.4 Å", "Nb₅B₆ ends, before relaxing and in one cell of its face, in Nb, B at 0.7 Å, B at 1.8 Å, Nb at 2.5 Å"], "other_endings": ["in the same DFT with Nb₅B₆ ending in Nb, B at 0.7 Å, B at 1.7 Å, Nb at 2.6 Å, which ranks 0.22 J/m² behind: electron barrier 0.69 eV, hole barrier 1.26 eV, dipole −0.30 eV and work of separation 3.76 J/m², with a bare work function of 4.12 eV for Nb₅B₆ and Nb–O nearest across (its joined cell's furthest atom, of Cu, moved 2.21 Å; less sure, for a rearranged joined cell, a rearranged bare slab and the start of a reaction or of mixing)"], "bonding": "shortest distance across 2.04 Å (Nb–O, the film's atom first); contacts within 1.17 times their covalent radii and 0.7 Å of both atoms' shortest: Nb–O 11.2 per nm² at 2.04–2.17 Å, B–Cu 6.4 per nm² at 2.33–2.38 Å, Nb–Cu 28.9 per nm² at 2.60–2.86 Å", "structure": {"cell_A": [[5.996, 0.0, 0.0], [0.0, 10.385, 0.0], [0.0, 0.0, 56.0]], "symbols": "O Cu Cu Cu Cu O O Cu Cu Cu Cu O O Cu Cu Cu Cu O O Cu Cu Cu Cu O O Cu Cu Cu Cu O O Cu Cu Cu Cu O O Cu Cu Cu Cu O O Cu Cu Cu Cu O O Cu Cu Cu Cu O O Cu Cu Cu Cu O O Cu Cu Cu Cu O O Cu Cu Cu Cu O O Cu Cu Cu Cu O O Cu Cu Cu Cu O O Cu Cu Cu Cu O O Cu Cu Cu Cu O O Cu Cu Cu Cu O O Cu Cu Cu Cu O Nb B B Nb B B Nb Nb B B Nb Nb B B Nb B B Nb Nb B B Nb Nb B B Nb B B Nb Nb B B Nb Nb B B Nb B B Nb Nb B B Nb Nb B B Nb B B Nb Nb B B Nb Nb B B Nb B B Nb Nb B B Nb Nb B B Nb B B Nb Nb B B Nb Nb B B Nb B B Nb Nb B B Nb Nb B B Nb B B Nb Nb B B Nb Nb B B Nb B B Nb Nb B B Nb Nb B B Nb B B Nb Nb B B Nb Nb B B Nb B B Nb Nb B B Nb", "substrate_atoms": 108, "positions_from_the_learned_potential_A": [[3.0, 1.24, 6.68], [0.07, 2.38, 7.56], [4.49, 0.47, 7.35], [1.52, 0.44, 7.33], [2.97, 2.92, 7.35], [6.0, 9.9, 7.84], [5.98, 3.45, 9.13], [0.0, 10.16, 9.67], [1.47, 2.62, 9.8], [4.5, 2.6, 9.79], [2.99, 10.37, 9.7], [2.99, 1.71, 10.31], [0.0, 0.0, 11.51], [3.0, 1.73, 12.12], [4.5, 4.33, 12.12], [1.5, 4.33, 12.12], [6.0, 1.73, 12.12], [6.0, 3.46, 12.73], [3.0, 1.73, 13.96], [6.0, 3.46, 14.57], [4.5, 0.87, 14.57], [1.5, 0.87, 14.57], [3.0, 3.46, 14.57], [0.0, 0.0, 15.18], [0.0, 3.46, 16.4], [0.0, 0.0, 17.02], [1.5, 2.6, 17.02], [4.5, 2.6, 17.02], [3.0, -0.0, 17.02], [3.0, 1.73, 17.63], [0.0, 0.0, 18.85], [3.0, 1.73, 19.46], [4.5, 4.33, 19.46], [1.5, 4.33, 19.46], [0.0, 1.73, 19.46], [0.0, 3.46, 20.08], [3.0, 1.73, 21.3], [0.0, 3.46, 21.91], [4.5, 0.87, 21.91], [1.5, 0.87, 21.91], [3.0, 3.46, 21.91], [6.0, 0.0, 22.63], [0.01, 3.26, 23.74], [5.98, 0.13, 24.54], [1.63, 2.62, 24.35], [4.39, 2.64, 24.35], [3.02, 0.26, 24.34], [3.01, 1.8, 25.28], [5.98, 0.64, 26.38], [4.27, 1.55, 27.0], [4.3, 5.46, 26.96], [1.64, 5.46, 27.02], [1.67, 1.56, 27.0], [1.44, 3.54, 26.89], [0.0, 6.44, 6.68], [3.06, 7.57, 7.56], [1.49, 5.67, 7.35], [4.52, 5.64, 7.33], [5.97, 8.12, 7.35], [3.0, 4.71, 7.84], [2.98, 8.65, 9.13], [3.0, 4.97, 9.67], [4.47, 7.81, 9.8], [1.5, 7.8, 9.79], [5.99, 5.18, 9.7], [5.98, 6.91, 10.31], [3.0, 5.19, 11.51], [0.0, 6.92, 12.12], [1.5, 9.52, 12.12], [4.5, 9.52, 12.12], [3.0, 6.92, 12.12], [3.0, 8.65, 12.73], [0.0, 6.92, 13.96], [3.0, 8.65, 14.57], [1.5, 6.06, 14.57], [4.5, 6.06, 14.57], [6.0, 8.65, 14.57], [3.0, 5.19, 15.18], [3.0, 8.65, 16.4], [3.0, 5.19, 17.02], [4.5, 7.79, 17.02], [1.5, 7.79, 17.02], [0.0, 5.19, 17.02], [0.0, 6.92, 17.63], [3.0, 5.19, 18.85], [0.0, 6.92, 19.46], [1.5, 9.52, 19.46], [4.5, 9.52, 19.46], [3.0, 6.92, 19.46], [3.0, 8.65, 20.08], [0.0, 6.92, 21.3], [3.0, 8.65, 21.91], [1.5, 6.06, 21.91], [4.5, 6.06, 21.91], [0.0, 8.65, 21.91], [3.0, 5.18, 22.57], [3.0, 8.93, 23.73], [3.28, 5.14, 24.49], [4.5, 7.92, 24.0], [1.48, 7.95, 23.99], [5.96, 5.06, 24.02], [0.01, 6.88, 24.01], [4.52, 3.54, 26.9], [5.98, 6.76, 25.92], [1.13, 8.77, 26.5], [4.81, 8.75, 26.52], [2.93, 7.06, 25.77], [2.97, 8.87, 26.96], [4.47, 8.75, 49.32], [2.97, 7.02, 48.63], [4.47, 7.02, 47.7], [2.97, 8.75, 46.8], [4.47, 7.02, 45.9], [5.97, 7.02, 44.95], [4.47, 8.75, 44.23], [2.97, 7.02, 42.38], [4.47, 8.75, 41.62], [5.97, 8.75, 40.61], [4.47, 7.02, 39.85], [2.97, 8.75, 38.0], [4.47, 7.02, 37.28], [2.97, 7.02, 36.32], [4.47, 8.75, 35.42], [5.97, 7.02, 34.52], [4.47, 7.02, 33.57], [2.97, 8.76, 32.88], [4.47, 7.0, 31.01], [2.97, 8.75, 30.33], [4.5, 8.75, 29.42], [2.98, 7.25, 28.44], [4.47, 5.29, 49.32], [2.97, 3.56, 48.63], [4.47, 3.56, 47.7], [2.97, 5.29, 46.8], [4.47, 3.56, 45.9], [5.97, 3.56, 44.95], [4.47, 5.29, 44.23], [2.97, 3.56, 42.38], [4.47, 5.29, 41.62], [5.97, 5.29, 40.61], [4.47, 3.56, 39.85], [2.97, 5.29, 38.0], [4.47, 3.56, 37.28], [2.97, 3.56, 36.32], [4.47, 5.29, 35.42], [5.97, 3.56, 34.52], [4.47, 3.56, 33.57], [2.97, 5.28, 32.85], [4.47, 3.55, 30.94], [2.97, 5.3, 30.2], [4.46, 5.34, 29.25], [2.98, 3.52, 28.34], [4.47, 1.83, 49.32], [2.97, 0.1, 48.63], [4.47, 0.1, 47.7], [2.97, 1.83, 46.8], [4.47, 0.1, 45.9], [5.97, 0.1, 44.95], [4.47, 1.83, 44.23], [2.97, 0.1, 42.38], [4.47, 1.83, 41.62], [5.97, 1.83, 40.61], [4.47, 0.1, 39.85], [2.97, 1.83, 38.0], [4.47, 0.1, 37.28], [2.97, 0.1, 36.32], [4.47, 1.83, 35.42], [5.97, 0.1, 34.52], [4.47, 0.1, 33.57], [2.97, 1.84, 32.85], [4.48, 0.12, 31.01], [2.97, 1.81, 30.2], [4.46, 1.77, 29.24], [2.97, 10.25, 28.49], [1.47, 8.75, 49.32], [5.97, 7.02, 48.63], [1.47, 7.02, 47.7], [5.97, 8.75, 46.8], [1.47, 7.02, 45.9], [2.97, 7.02, 44.95], [1.47, 8.75, 44.23], [5.97, 7.02, 42.38], [1.47, 8.75, 41.62], [2.97, 8.75, 40.61], [1.47, 7.02, 39.85], [5.97, 8.75, 38.0], [1.47, 7.02, 37.28], [5.97, 7.02, 36.32], [1.47, 8.75, 35.42], [2.97, 7.02, 34.52], [1.47, 7.02, 33.57], [5.97, 8.75, 32.88], [1.48, 7.0, 31.01], [5.97, 8.76, 30.32], [1.45, 8.75, 29.42], [5.97, 7.1, 28.48], [1.47, 5.29, 49.32], [5.97, 3.56, 48.63], [1.47, 3.56, 47.7], [5.97, 5.29, 46.8], [1.47, 3.56, 45.9], [2.97, 3.56, 44.95], [1.47, 5.29, 44.23], [5.97, 3.56, 42.38], [1.47, 5.29, 41.62], [2.97, 5.29, 40.61], [1.47, 3.56, 39.85], [5.97, 5.29, 38.0], [1.47, 3.56, 37.28], [5.97, 3.56, 36.32], [1.47, 5.29, 35.42], [2.97, 3.56, 34.52], [1.47, 3.56, 33.57], [5.97, 5.28, 32.85], [1.48, 3.55, 30.94], [5.97, 5.3, 30.18], [1.49, 5.34, 29.26], [5.98, 3.63, 28.33], [1.47, 1.83, 49.32], [5.97, 0.1, 48.63], [1.47, 0.1, 47.7], [5.97, 1.83, 46.8], [1.47, 0.1, 45.9], [2.97, 0.1, 44.95], [1.47, 1.83, 44.23], [5.97, 0.1, 42.38], [1.47, 1.83, 41.62], [2.97, 1.83, 40.61], [1.47, 0.1, 39.85], [5.97, 1.83, 38.0], [1.47, 0.1, 37.28], [5.97, 0.1, 36.32], [1.47, 1.83, 35.42], [2.97, 0.1, 34.52], [1.47, 0.1, 33.57], [5.97, 1.84, 32.86], [1.47, 0.12, 31.01], [5.97, 1.81, 30.15], [1.49, 1.77, 29.24], [5.97, 0.03, 28.38]], "relaxed_positions_A": [[3.0, 1.24, 6.68], [0.07, 2.38, 7.56], [4.49, 0.47, 7.35], [1.52, 0.44, 7.33], [2.97, 2.92, 7.35], [6.0, 9.9, 7.84], [5.98, 3.45, 9.13], [0.0, 10.16, 9.67], [1.47, 2.62, 9.8], [4.5, 2.6, 9.79], [2.99, 10.37, 9.7], [2.99, 1.71, 10.31], [0.0, 0.0, 11.51], [3.0, 1.73, 12.12], [4.5, 4.33, 12.12], [1.5, 4.33, 12.12], [6.0, 1.73, 12.12], [6.0, 3.46, 12.73], [3.0, 1.73, 13.96], [6.0, 3.46, 14.57], [4.5, 0.87, 14.57], [1.5, 0.87, 14.57], [3.0, 3.46, 14.57], [0.0, 0.0, 15.18], [0.0, 3.46, 16.4], [0.0, 0.0, 17.02], [1.5, 2.6, 17.02], [4.5, 2.6, 17.02], [3.0, 0.0, 17.02], [3.0, 1.73, 17.63], [0.0, 0.0, 18.85], [3.0, 1.73, 19.46], [4.5, 4.33, 19.46], [1.5, 4.33, 19.46], [0.0, 1.73, 19.46], [0.0, 3.46, 20.08], [3.0, 1.73, 21.3], [0.0, 3.46, 21.91], [4.5, 0.87, 21.91], [1.5, 0.87, 21.91], [3.0, 3.46, 21.91], [6.0, 0.0, 22.65], [0.01, 3.28, 23.73], [5.99, 0.18, 24.56], [1.63, 2.69, 24.36], [4.39, 2.69, 24.35], [2.99, 0.23, 24.36], [3.01, 1.83, 25.19], [5.98, 0.68, 26.39], [4.24, 1.5, 26.94], [4.28, 5.42, 26.93], [1.69, 5.42, 26.95], [1.72, 1.5, 26.94], [1.41, 3.49, 26.89], [0.0, 6.44, 6.68], [3.06, 7.57, 7.56], [1.49, 5.67, 7.35], [4.52, 5.64, 7.33], [5.97, 8.12, 7.35], [3.0, 4.71, 7.84], [2.98, 8.65, 9.13], [3.0, 4.97, 9.67], [4.47, 7.81, 9.8], [1.5, 7.8, 9.79], [5.99, 5.18, 9.7], [5.98, 6.91, 10.31], [3.0, 5.19, 11.51], [0.0, 6.92, 12.12], [1.5, 9.52, 12.12], [4.5, 9.52, 12.12], [3.0, 6.92, 12.12], [3.0, 8.65, 12.73], [0.0, 6.92, 13.96], [3.0, 8.65, 14.57], [1.5, 6.06, 14.57], [4.5, 6.06, 14.57], [6.0, 8.65, 14.57], [3.0, 5.19, 15.18], [3.0, 8.65, 16.4], [3.0, 5.19, 17.02], [4.5, 7.79, 17.02], [1.5, 7.79, 17.02], [0.0, 5.19, 17.02], [0.0, 6.92, 17.63], [3.0, 5.19, 18.85], [0.0, 6.92, 19.46], [1.5, 9.52, 19.46], [4.5, 9.52, 19.46], [3.0, 6.92, 19.46], [3.0, 8.65, 20.08], [0.0, 6.92, 21.3], [3.0, 8.65, 21.91], [1.5, 6.06, 21.91], [4.5, 6.06, 21.91], [0.0, 8.65, 21.91], [3.0, 5.19, 22.59], [2.98, 8.91, 23.73], [3.08, 5.06, 24.56], [4.49, 7.94, 24.02], [1.47, 7.94, 24.01], [5.97, 5.07, 24.04], [-0.01, 6.89, 24.03], [4.55, 3.49, 26.9], [6.0, 6.75, 25.95], [1.13, 8.75, 26.56], [4.82, 8.72, 26.57], [2.96, 7.06, 25.76], [2.98, 8.81, 26.97], [4.48, 8.74, 49.36], [2.98, 7.01, 48.67], [4.48, 7.01, 47.74], [2.98, 8.74, 46.85], [4.48, 7.01, 45.94], [5.98, 7.01, 44.99], [4.48, 8.74, 44.28], [2.98, 7.01, 42.43], [4.48, 8.74, 41.67], [5.98, 8.74, 40.65], [4.48, 7.01, 39.89], [2.98, 8.74, 38.04], [4.48, 7.01, 37.32], [2.98, 7.01, 36.37], [4.48, 8.74, 35.47], [5.98, 7.01, 34.56], [4.48, 7.01, 33.61], [2.98, 8.75, 32.91], [4.47, 6.97, 31.05], [2.98, 8.73, 30.36], [4.51, 8.74, 29.44], [2.98, 7.22, 28.44], [4.48, 5.28, 49.36], [2.98, 3.55, 48.67], [4.48, 3.55, 47.74], [2.98, 5.28, 46.85], [4.48, 3.55, 45.94], [5.98, 3.55, 44.99], [4.48, 5.28, 44.28], [2.98, 3.55, 42.43], [4.48, 5.28, 41.67], [5.98, 5.28, 40.65], [4.48, 3.55, 39.89], [2.98, 5.28, 38.04], [4.48, 3.55, 37.32], [2.98, 3.55, 36.37], [4.48, 5.28, 35.47], [5.98, 3.55, 34.56], [4.48, 3.55, 33.61], [2.98, 5.26, 32.89], [4.48, 3.55, 31.0], [2.98, 5.28, 30.23], [4.46, 5.32, 29.28], [2.98, 3.44, 28.39], [4.48, 1.82, 49.36], [2.98, 0.08, 48.67], [4.48, 0.08, 47.74], [2.98, 1.82, 46.85], [4.48, 0.09, 45.94], [5.98, 0.09, 44.99], [4.48, 1.82, 44.28], [2.98, 0.09, 42.43], [4.48, 1.82, 41.67], [5.98, 1.82, 40.65], [4.48, 0.09, 39.89], [2.98, 1.82, 38.04], [4.48, 0.09, 37.32], [2.98, 0.09, 36.37], [4.48, 1.82, 35.47], [5.98, 0.09, 34.56], [4.48, 0.09, 33.61], [2.98, 1.83, 32.89], [4.49, 0.12, 31.04], [2.98, 1.8, 30.23], [4.47, 1.78, 29.29], [2.98, 10.29, 28.55], [1.48, 8.74, 49.36], [5.98, 7.01, 48.67], [1.48, 7.01, 47.74], [5.98, 8.74, 46.85], [1.48, 7.01, 45.94], [2.98, 7.01, 44.99], [1.48, 8.74, 44.28], [5.98, 7.01, 42.43], [1.48, 8.74, 41.67], [2.98, 8.74, 40.65], [1.48, 7.01, 39.89], [5.98, 8.74, 38.04], [1.48, 7.01, 37.32], [5.98, 7.01, 36.37], [1.48, 8.74, 35.47], [2.98, 7.01, 34.56], [1.48, 7.01, 33.61], [5.98, 8.73, 32.91], [1.49, 6.97, 31.05], [5.98, 8.75, 30.34], [1.46, 8.74, 29.44], [5.98, 7.07, 28.54], [1.48, 5.28, 49.36], [5.98, 3.55, 48.67], [1.48, 3.55, 47.74], [5.98, 5.28, 46.85], [1.48, 3.55, 45.94], [2.98, 3.55, 44.99], [1.48, 5.28, 44.28], [5.98, 3.55, 42.43], [1.48, 5.28, 41.67], [2.98, 5.28, 40.65], [1.48, 3.55, 39.89], [5.98, 5.28, 38.04], [1.48, 3.55, 37.32], [5.98, 3.55, 36.37], [1.48, 5.28, 35.47], [2.98, 3.55, 34.56], [1.48, 3.55, 33.61], [5.98, 5.27, 32.88], [1.48, 3.55, 31.0], [5.98, 5.28, 30.21], [1.51, 5.32, 29.28], [5.98, 3.62, 28.36], [1.48, 1.82, 49.36], [5.98, 0.08, 48.67], [1.48, 0.08, 47.74], [5.98, 1.82, 46.85], [1.48, 0.09, 45.94], [2.98, 0.09, 44.99], [1.48, 1.82, 44.28], [5.98, 0.09, 42.43], [1.48, 1.82, 41.67], [2.98, 1.82, 40.65], [1.48, 0.09, 39.89], [5.98, 1.82, 38.04], [1.48, 0.09, 37.32], [5.98, 0.09, 36.37], [1.48, 1.82, 35.47], [2.98, 0.09, 34.56], [1.48, 0.09, 33.61], [5.98, 1.83, 32.9], [1.47, 0.12, 31.04], [5.98, 1.8, 30.19], [1.49, 1.78, 29.29], [5.98, 0.02, 28.39]], "largest_force_eV_per_A": 0.044}, "notes_on_the_results": {"warnings": ["The joined cell has rearranged, moving an atom of O in Cu₂O by 2.4 Å, and another search could end elsewhere.", "The crystals have begun to react or mix, and the values include that. These atoms have lost at least half of their shortest bonds to their own crystal, and are bonded to the other: 2 Cu of Cu₂O (from O to B), 1 O of Cu₂O (from Cu to Nb) and 3 Cu of Cu₂O (from O to Nb).", "Alone, the slab of Cu₂O has rearranged, moving an atom of Cu by 1.3 Å. Its bare levels are that slab's, and the work is measured against it."]}, "run_times": ["structure search with the learned potential PET-MAD and D3 (240 atoms): 730 s on 16 vCPUs (AMD EPYC).", "r²SCAN+rVV10 potentials and edges of a bulk crystal in our DFT code (6 atoms): 6 s on 16 vCPUs (AMD EPYC).", "HSE06 band edges of a bulk crystal in our DFT code (6 atoms): 9 s on 16 vCPUs (AMD EPYC).", "r²SCAN+rVV10 relaxation of a slab in our DFT code, 5 runs (108 to 240 atoms): 166 to 1,537 s each on 16 vCPUs (Intel Xeon).", "r²SCAN+rVV10 single point of a slab in our DFT code, 2 runs (240 atoms): 555 to 754 s each on 60 vCPUs (AMD EPYC, Intel Xeon).", "r²SCAN+rVV10 single point of a slab in our DFT code, 3 runs (108 to 132 atoms): 227 to 438 s each on 16 vCPUs (Intel Xeon)."]}